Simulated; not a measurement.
{"formula": "SrPd9Ga2", "space_group": "I4_1/amd", "property": "orbital make-up of the electronic states", "method": {"name": "r²SCAN, with Löwdin's projections of the states", "program": "our DFT code", "known_error": "In our tests on 61 crystals, our DFT code and VASP agreed within 0.05 eV on a centre and 1 point on a share nine times in ten, but another choice of orbitals often changes a share by 10 to 60% of itself, and typically moves a centre by 0.1 eV, or by 0.3 for an early metal's d and 0.7 for a metal's p."}, "notes": ["Our DFT code projects the states on free atoms' orbitals, made orthogonal by Löwdin's method, and our own script averages over energy, so counts and shares are approximate.", "A shell's centre is the mean energy of the middle 80% of its filled states, over all its element's atoms, and its marks are the means around their 10% and 90% points. Its count includes its share of the bonds, so a formally empty shell has one too.", "Energies are from the Fermi level, and states are counted down to −12 eV, or −17 for Ga 4s and Ga 4p. A shell may have gaps between its marks, so its centre is a mean and needn't be a level. Weight in a distant band can pull a mark far out, and the centre too.", "Densities of states are of both spins, and are converged to about 5%, except beside narrow peaks and in dips. Those at the Fermi level are averaged over about 0.1 eV, so beside a steep edge they take in its tail.", "The rest of the states lies in shells that aren't named, such as most elements' outer s, or in no orbital, as between the atoms. Most metals' empty p shells aren't projected on, so their neighbours' counts and shares take in part of that weight.", "The empty d shell of Sr is projected on for the shares, and not for the counts.", "The d shell of Sr is wide enough to take in part of the neighbours' states, so its weight at the Fermi level can be too high."], "values": {"filled_shells": {"Pd 4d": {"electrons_per_atom": 9.4, "centre_eV": -2.62, "lower_mark_eV": -4.5, "upper_mark_eV": -0.8}, "Ga 4s": {"electrons_per_atom": 1.2, "centre_eV": -7.18, "lower_mark_eV": -8.4, "upper_mark_eV": -1.9}, "Ga 4p": {"electrons_per_atom": 2.0, "centre_eV": -3.8, "lower_mark_eV": -5.3, "upper_mark_eV": -1.2}}, "states_at_the_fermi_level_per_eV_per_atom": 0.41, "mean_states_per_eV_per_atom_in_ranges_from_the_fermi_level": {"−1.5 to 0 eV": 1.26, "−0.3 to 0 eV": 0.59, "0 to 0.3 eV": 0.38, "0 to 1.5 eV": 0.33}, "shares_at_the_fermi_level_percent": {"Pd 4d": 66, "Ga 4p": 7, "Ga 4s": 5, "Sr 4d": 4, "the rest": 17}, "states_at_the_fermi_level_per_eV_per_atom_of_its_element": {"Sr 4d": 0.2, "Pd 4d": 0.36, "Ga 4s": 0.11, "Ga 4p": 0.18}}, "structure": {"origin_choice": 2, "cell": {"a": 10.834, "c": 6.818}, "sites": [["Sr", "4a", 0, 0.75, 0.125], ["Pd", "4b", 0, 0.25, 0.375], ["Pd", "32i", 0.1236, 0.0516, 0.1843], ["Ga", "8d", 0, 0, 0.5]], "relaxed_in": "r²SCAN", "starting_structure": "a guess, made by putting other elements into another crystal's structure, and relaxing or resizing it with learned potentials"}, "ground_state": {"method": "r²SCAN", "program": "our DFT code", "energy_above_hull_meV_per_atom": 0, "magnetic_order": "none"}, "notes_on_the_results": {"notes": ["Within 1.5 eV of the Fermi level the density of states, per eV and atom and averaged over about 0.1 eV, is highest (1.89) at the lower end of that range. Within 1.5 eV of the Fermi level it is lowest (0.26) at +0.95 eV."]}, "run_times": {"this_property": ["Our DFT code, r²SCAN single point with density of states, 2 runs (24 atoms, 6×6×6 k-mesh, 12×12×12 k-mesh for the density of states): 2.8 to 3.3 min each on 16 vCPUs (Intel Xeon).", "Of these, the runs added for the analysis of the shells (methods run: r²SCAN) used 53 vCPU-minutes.", "Of these, the runs added for the analysis of the Fermi level (methods run: r²SCAN) used 44 vCPU-minutes.", "A calculation may also rest on runs that weren't added for it."]}}